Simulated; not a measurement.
{"series": "Adsorption of the hydrides of group 15 on hydroxylated β-Ga₂O₃(010), with 5.8 terminal OH and 5.8 bridging OH per nm²", "what_changes": "the element", "about": "These values are gathered from the members' own records, and the series may have further members that aren't given here. A pair of members is compared in the methods that have both. The methods disagree on it if two put it in opposite orders, each by more than any stated margin, and it's otherwise too close to tell if one is within that margin. Signs are counted likewise. A percentage is null where the mean size is within the margin. Agreement between methods doesn't show that they're right.", "quantities": [{"quantity": "adsorption energy, in eV", "methods_and_checks": ["Plane-wave PAW DFT, with one adsorbate in a periodic slab's cell. A learned potential proposed the poses, r²SCAN+rVV10 relaxed the best, and the other functionals took its lowest structure, which they relaxed again on metals and left as it was elsewhere, so another form may be lower in them. Each value is for the lowest structure found in which the adsorbate stays whole, counted from the clean slab and the free adsorbate, and is negative for binding. A member that reacted in every start, or in effect in its lowest structure, is missing. Reactions weren't searched for and no barrier was calculated, so a member with no remark on a lower product may be only metastable too. Members can also differ in their cell, as each one's coverage shows, and unlike surfaces in their slab's thickness and in how fully they're ended."], "members": [{"member": "NH3", "note": "0.7 per nm²; N bonded to the surface's Ga at 2.10 Å, hydrogen-bonded; counted from a metastable form of the clean slab; its class is unchecked against measurements", "r²SCAN+rVV10": -1.2, "rev-vdW-DF2": -1.04, "RPBE-D3": -1.03, "HSE06-D3": -1.09, "ωB97M-V": -1.14}, {"member": "PH3", "note": "0.7 per nm²; P partly bonded to the surface's Ga at 2.83 Å; counted from a metastable form of the clean slab; its class is unchecked against measurements", "r²SCAN+rVV10": -0.47, "rev-vdW-DF2": -0.35, "RPBE-D3": -0.34, "HSE06-D3": -0.5, "ωB97M-V": -0.45}, {"member": "AsH3", "note": "0.7 per nm²; As partly bonded to the surface's Ga at 3.09 Å; counted from a metastable form of the clean slab; its class is unchecked against measurements", "r²SCAN+rVV10": -0.42, "rev-vdW-DF2": -0.3, "RPBE-D3": -0.32, "HSE06-D3": -0.48, "ωB97M-V": -0.43}], "agreement": {"margin": 0.05, "all methods": {"on_each_member's_sign": {"agree": 3, "disagree": 0}, "on_each_pair's_order": {"agree": 2, "disagree": 0, "too_close_to_tell": 1}}, "rev-vdW-DF2 against r²SCAN+rVV10": {"on_each_member's_sign": {"agree": 3, "disagree": 0}, "on_each_pair's_order": {"agree": 2, "disagree": 0, "too_close_to_tell": 1}, "mean_difference": 0.133, "mean_absolute_difference_as_percent_of_the_mean_size": 19.1, "mean_absolute_difference_in_changes_between_members_as_percent_of_their_mean_size": 5.1}, "RPBE-D3 against r²SCAN+rVV10": {"on_each_member's_sign": {"agree": 3, "disagree": 0}, "on_each_pair's_order": {"agree": 2, "disagree": 0, "too_close_to_tell": 1}, "mean_difference": 0.133, "mean_absolute_difference_as_percent_of_the_mean_size": 19.1, "mean_absolute_difference_in_changes_between_members_as_percent_of_their_mean_size": 9.0}, "HSE06-D3 against r²SCAN+rVV10": {"on_each_member's_sign": {"agree": 3, "disagree": 0}, "on_each_pair's_order": {"agree": 2, "disagree": 0, "too_close_to_tell": 1}, "mean_difference": 0.00667, "mean_absolute_difference_as_percent_of_the_mean_size": 9.6, "mean_absolute_difference_in_changes_between_members_as_percent_of_their_mean_size": 21.8}, "ωB97M-V against r²SCAN+rVV10": {"on_each_member's_sign": {"agree": 3, "disagree": 0}, "on_each_pair's_order": {"agree": 2, "disagree": 0, "too_close_to_tell": 1}, "mean_difference": 0.0233, "mean_absolute_difference_as_percent_of_the_mean_size": 4.3, "mean_absolute_difference_in_changes_between_members_as_percent_of_their_mean_size": 9.0}}}]}